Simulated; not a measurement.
{"formula": "Na6BeS4", "space_group": "P6_3mc", "property": "band gap", "method": {"name": "HSE06, without phonons or spin–orbit coupling, but for the values that name the coupling", "program": "dft", "known_error": "In our tests on 150 semiconductors to which it gave 1 to 4 eV, HSE06 missed the measured gap by 0.3 eV on average, and was up to about 1 eV too narrow in ionic ones."}, "values": {"band_gap_eV": 3.47, "gap_type": "direct", "valence_top_at": "Γ", "conduction_bottom_at": "Γ", "least_direct_gap_eV": 3.47, "band_gap_with_spin_orbit_eV": 3.46}, "structure": {"cell": {"a": 8.688, "c": 6.775}, "sites": [["Na", "6c", 0.147, 0.853, 0], ["Na", "6c", 0.4718, 0.5282, 0.3176], ["Be", "2b", "1/3", "2/3", 0.7082], ["S", "2b", "1/3", "2/3", 0.0288], ["S", "6c", 0.1956, 0.8044, 0.6052]], "relaxed_in": "r²SCAN", "starting_structure": "a guess, made by putting other elements into another crystal's structure, and relaxing or resizing it with learned potentials"}, "ground_state": {"method": "r²SCAN", "program": "dft", "energy_above_hull_meV_per_atom": 5, "band_gap_eV": 3.0, "magnetic_order": "none"}, "notes_on_the_results": {"notes": ["The gap with spin–orbit coupling is HSE06's, less the 0.01 eV that the coupling takes from the gap in r²SCAN on this structure."]}, "run_times": {"this_property": ["HSE06 single point with band energies (22 atoms, 36 k-points, bands at 2 k-points): 35 s on 16 vCPUs (Intel Xeon).", "r²SCAN+SOC single point with band energies (22 atoms, 36 k-points, with a search for the band edges over many further k-points): 58 s on 16 vCPUs (Intel Xeon).", "Together these used 25 vCPU-minutes.", "Of these, the runs added for a study of the band edges with spin–orbit coupling (methods run: r²SCAN+SOC) used 15 vCPU-minutes.", "A calculation may also rest on runs that weren't added for it."]}}